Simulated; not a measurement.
{"material": "C2/m BaBiO₃(111) on Fm-3m SnTe(110)", "family": "junctions of semiconductors and insulators", "design": {"substrate": "SnTe", "film": "BaBiO3", "fit": 1}, "method": "One abrupt interface between two stoichiometric slabs in vacuum, at 0 K, with the film strained to the substrate. Indices are on the axes of each space group's standard setting. Each crystal was relaxed beforehand in r²SCAN+rVV10 in VASP. The learned potential PET-MAD ranked its faces and endings, and with D3 chose the arrangement, and but for magnetic metals and some other magnets set the film's thinning and inner displacements and each slab's far face, which DFT holds as they are. r²SCAN+rVV10 in our DFT code (PAW, 480 eV, dipole correction) relaxed up to 6 Å on each side of the interface, and the same atoms of each slab alone, for up to three pairs of endings. The values are those of the pair with the highest work of separation less the cost of its two cuts, which is the potential's less what the bare slabs gain in DFT. Band edges are those of the unstrained bulk crystals in HSE06, plus any spin–orbit shift, lined up by the atoms' potentials in each slab's middle, and followed to the interface along any field there. The spin–orbit shifts of SnTe and BaBiO₃ are HSE06's own, on that build. They're how far the whole zone's edges move, against the mean potential, when the coupling is turned on.", "check_against_measurements": {"summary": "The valence offsets were compared with published measurements on 103 pairs, whatever face was measured, and the conduction offsets on 40, many of them derived from measured gaps. They were 0.91 and 0.93 eV off (root mean square). Half of the valence offsets were within 0.38 eV, but 19 missed by over 1 eV, and the worst by 3.9 eV. Sorted afterwards, those with a face that is said to be made neutral by a partly filled plane, or with a warning of a field, did no better than predicting no change, and those with a gap of over 6 eV were about 1.2 eV off. The work and the dipole are unchecked. About a fifth of the library was added after this comparison: most of its magnets, ordered alloys and semimetals, every crystal of over 24 atoms, and those with Pr, Nd or a noble gas.", "properties": {"valence offset": {"bar": "missed, with a mean error in a change of 0.92 eV, against a bar of 0.35 and 1.76 for predicting no change", "least_change_taken_as_resolved": "0.95 eV"}, "conduction offset": {"bar": "missed, with a mean error in a change of 0.70 eV, against a bar of 0.35 and 1.42 for predicting no change", "least_change_taken_as_resolved": "0.95 eV"}}}, "known_limit": "Our DFT code often warns that a k-mesh, which is shifted off Γ, lacks the crystal's symmetry. For 107 bulk crystals with that warning, the HSE06 gaps were within 0.1 eV of VASP's. Its effect on the slabs is untested.", "warnings": ["Nothing tests how far the two crystals would react in time, or whether this interface could be grown. Other faces, endings or oxygen contents can give very different values."], "caution": "Some of these results are doubtful; see the notes after them.", "substrate": {"formula": "SnTe", "space_group": "Fm-3m", "lattice_lengths_A": [6.337, 6.337, 6.337], "face": "(110)", "cells_in_the_ending": 1, "outer_planes_before_relaxing": "SnTe, SnTe at 2.2 Å", "on_the_relaxed_bare_face": "each element's outermost atom lies at a depth of 0.0 Å for Te and 0.2 Å for Sn", "hse06_gap_eV": null, "r2scan_rvv10_gap_without_spin_orbit_coupling_eV": 0.06, "spin_orbit_coupling_included": true, "bare_ionisation_energy_eV": null, "bare_electron_affinity_eV": null}, "film": {"formula": "BaBiO3", "space_group": "C2/m", "lattice_lengths_A": [10.615, 6.133, 6.196], "face": "(111)", "cells_in_the_ending": 1, "outer_planes_before_relaxing": "O₂, Ba₂Bi₂O at 1.3 Å, O at 1.6 Å, O₂ at 2.7 Å", "on_the_relaxed_bare_face": "each element's outermost atom lies at a depth of 0.0 Å for O, 0.9 Å for Bi and 1.0 Å for Ba", "note": "The lattice lengths are the unstrained crystal's, and the bare levels the strained film's.", "hse06_gap_eV": 0.54, "r2scan_rvv10_gap_without_spin_orbit_coupling_eV": 0.24, "spin_orbit_coupling_included": true, "bare_ionisation_energy_eV": 5.03, "bare_electron_affinity_eV": 4.49}, "fit": "1 cell of BaBiO₃(111) on 2 of SnTe(110), with [1-10] along [001], in 56.8 Å² and 120 atoms; the film is strained by +3.5% and +2.7% in the plane and −2.8% along its normal", "values": {"valence_offset_eV": null, "conduction_offset_eV": null, "work_of_separation_J_per_m2": 1.37, "shortest_distance_across_A": 2.03, "interface_dipole_eV": -0.03, "alignment": null}, "standard_errors": {"valence_offset_eV": null, "conduction_offset_eV": null, "interface_dipole_eV": 0.2}, "definitions": {"valence_offset_eV": "The film's valence edge less the substrate's.", "conduction_offset_eV": "The film's conduction edge less the substrate's.", "work_of_separation_J_per_m2": "The energy to part the interface into two relaxed slabs, with the film still strained.", "shortest_distance_across_A": "The shortest distance between an atom of the substrate and one of the film.", "interface_dipole_eV": "How far joining raises the film's levels against the substrate's, from where a common vacuum level puts them.", "standard_errors": "Rough allowances for tied endings, a field in a slab, charge in r²SCAN's bands or a semimetal's gap on the k-mesh. They aren't statistical, and leave out the method's own error."}, "search": ["the learned potential PET-MAD, with D3's dispersion, relaxed 32 placings of 2 pairs of endings, and has a work of separation of 1.37 J/m² for this one", "SnTe ends, before relaxing and in one cell of its face, in SnTe, SnTe at 2.2 Å", "BaBiO₃ ends, before relaxing and in one cell of its face, in O₂, Ba₂Bi₂O at 1.3 Å, O at 1.6 Å, O₂ at 2.7 Å"], "other_endings": null, "bonding": "shortest distance across 2.03 Å (O–Sn, the film's atom first); contacts within 1.17 times their covalent radii and 0.7 Å of both atoms' shortest: O–Sn 5.3 per nm² at 2.03–2.06 Å, Ba–Te 3.5 per nm² at 4.08–4.09 Å", "structure": {"cell_A": [[0.0, 6.337, 0.0], [-8.962, 0.0, 0.0], [0.0, 0.0, 60.48]], "symbols": "Sn Te Sn Te Sn Te Sn Te Sn Te Sn Te Sn Te Sn Te Sn Te Sn Te Sn Te Sn Te Sn Te Sn Te Sn Te Sn Te Sn Te Sn Te Sn Te Sn Te O O O Ba Bi Bi Ba O O O O O O Ba Bi Bi Ba O O O O O O Ba Bi Bi Ba O O O O O O Ba Bi Bi Ba O O O O O O Ba Bi Bi Ba O O O O O O Ba Bi Bi Ba O O O O O O Ba Bi Bi Ba O O O O O O Ba Bi Bi Ba O O O", "substrate_atoms": 40, "positions_from_the_learned_potential_A": [[-2.24, 3.33, 7.67], [-2.24, 6.26, 7.58], [-4.48, 6.33, 9.61], [-0.0, 3.12, 9.69], [-2.24, 3.17, 12.06], [-2.24, 0.0, 12.06], [-4.48, 6.34, 14.3], [-4.48, 3.17, 14.3], [-2.24, 3.17, 16.54], [-2.24, 0.0, 16.54], [-4.48, 0.0, 18.78], [-4.48, 3.17, 18.78], [-2.24, 3.17, 21.03], [-2.24, 6.34, 21.03], [-4.52, 6.32, 23.33], [-4.47, 3.17, 23.16], [-2.18, 3.11, 25.63], [-2.28, 0.01, 25.35], [-3.8, 6.2, 27.89], [-4.39, 3.21, 27.72], [-6.72, 3.33, 7.67], [-6.73, 6.26, 7.58], [-8.96, 6.33, 9.61], [-4.48, 3.12, 9.69], [-6.72, 3.17, 12.06], [-6.72, 0.0, 12.06], [0.0, 6.34, 14.3], [0.0, 3.17, 14.3], [-6.72, 3.17, 16.54], [-6.72, 0.0, 16.54], [0.0, 0.0, 18.78], [0.0, 3.17, 18.78], [-6.72, 3.17, 21.03], [-6.72, 6.34, 21.03], [-8.8, 6.32, 23.32], [-8.94, 3.17, 23.18], [-6.64, 3.13, 25.72], [-6.65, 6.33, 25.46], [-0.15, 6.08, 28.0], [-8.93, 2.97, 27.71], [-3.81, 0.66, 52.84], [-8.26, 3.08, 52.9], [-6.22, 5.1, 51.75], [-6.1, 1.68, 51.94], [-3.85, 5.14, 52.01], [-8.33, 4.73, 51.74], [-1.67, 1.85, 51.93], [-1.52, 4.72, 51.72], [-8.45, 0.39, 51.04], [-4.01, 2.75, 50.6], [-8.23, 3.67, 49.97], [-3.79, 5.97, 50.03], [-1.69, 1.74, 49.03], [-1.69, 4.68, 48.89], [-8.37, 1.58, 48.93], [-3.85, 1.55, 48.94], [-6.01, 4.77, 48.9], [-5.98, 1.33, 48.81], [-3.9, 3.33, 47.76], [-8.58, 5.95, 47.67], [-3.62, 0.34, 47.21], [-8.31, 2.96, 47.12], [-6.18, 5.0, 46.11], [-6.09, 1.52, 45.96], [-3.84, 4.74, 45.94], [-8.32, 4.74, 45.94], [-1.6, 1.63, 45.93], [-1.5, 4.47, 45.77], [-8.35, 0.19, 44.77], [-4.06, 2.8, 44.68], [-8.07, 3.53, 44.22], [-3.8, 6.15, 44.13], [-1.67, 1.86, 43.12], [-1.58, 4.71, 42.97], [-8.29, 1.59, 42.95], [-3.81, 1.59, 42.95], [-6.05, 4.82, 42.94], [-5.95, 1.32, 42.78], [-3.83, 3.38, 41.78], [-8.51, 5.99, 41.69], [-3.55, 0.38, 41.23], [-8.24, 3.01, 41.14], [-6.12, 5.05, 40.13], [-6.03, 1.56, 39.98], [-3.78, 4.78, 39.96], [-8.26, 4.79, 39.96], [-1.54, 1.67, 39.95], [-1.44, 4.51, 39.79], [-8.28, 0.23, 38.79], [-4.0, 2.85, 38.7], [-8.0, 3.57, 38.24], [-3.73, 6.2, 38.15], [-1.61, 1.9, 37.14], [-1.51, 4.76, 36.99], [-8.23, 1.64, 36.97], [-3.75, 1.64, 36.97], [-5.99, 4.87, 36.96], [-5.89, 1.36, 36.8], [-3.77, 3.42, 35.8], [-8.45, 6.04, 35.71], [-3.49, 0.43, 35.25], [-8.18, 3.05, 35.16], [-6.12, 5.12, 34.06], [-5.98, 1.67, 33.98], [-3.71, 4.84, 33.98], [-8.23, 4.83, 34.01], [-1.46, 1.72, 34.03], [-1.41, 4.58, 33.94], [-8.49, 0.29, 32.78], [-4.08, 3.04, 32.53], [-8.0, 3.64, 32.3], [-3.55, 6.09, 32.06], [-1.59, 2.01, 31.39], [-1.36, 4.68, 31.15], [-8.15, 1.5, 31.01], [-3.65, 1.6, 31.0], [-5.99, 4.88, 31.11], [-6.06, 1.14, 31.36], [-2.03, 5.98, 28.85], [-8.25, 5.92, 29.84]], "relaxed_positions_A": [[-2.24, 3.33, 7.67], [-2.24, 6.26, 7.58], [-4.48, 6.33, 9.61], [-0.0, 3.12, 9.69], [-2.24, 3.17, 12.06], [-2.24, 0.0, 12.06], [-4.48, 6.34, 14.3], [-4.48, 3.17, 14.3], [-2.24, 3.17, 16.54], [-2.24, 0.0, 16.54], [-4.48, 0.0, 18.78], [-4.48, 3.17, 18.78], [-2.24, 3.17, 21.03], [-2.24, 6.34, 21.03], [-4.53, 6.31, 23.33], [-4.49, 3.22, 23.19], [-2.19, 3.11, 25.62], [-2.27, 0.03, 25.35], [-3.8, 6.2, 27.9], [-4.42, 3.24, 27.74], [-6.72, 3.33, 7.67], [-6.73, 6.26, 7.58], [-8.96, 6.33, 9.61], [-4.48, 3.12, 9.69], [-6.72, 3.17, 12.06], [-6.72, 0.0, 12.06], [0.0, 6.34, 14.3], [0.0, 3.17, 14.3], [-6.72, 3.17, 16.54], [-6.72, 0.0, 16.54], [0.0, 0.0, 18.78], [0.0, 3.17, 18.78], [-6.72, 3.17, 21.03], [-6.72, 6.34, 21.03], [-8.8, 6.32, 23.33], [-8.95, 3.16, 23.22], [-6.67, 3.12, 25.72], [-6.68, 6.35, 25.48], [-0.15, 6.04, 28.0], [-8.96, 2.95, 27.71], [-3.8, 0.66, 52.84], [-8.25, 3.08, 52.9], [-6.21, 5.1, 51.75], [-6.09, 1.68, 51.95], [-3.84, 5.14, 52.02], [-8.32, 4.73, 51.74], [-1.66, 1.84, 51.93], [-1.51, 4.72, 51.72], [-8.44, 0.39, 51.04], [-4.0, 2.75, 50.6], [-8.22, 3.67, 49.97], [-3.78, 5.97, 50.03], [-1.68, 1.74, 49.04], [-1.68, 4.67, 48.89], [-8.35, 1.57, 48.93], [-3.84, 1.55, 48.94], [-6.0, 4.76, 48.9], [-5.97, 1.32, 48.81], [-3.89, 3.33, 47.76], [-8.56, 5.94, 47.67], [-3.61, 0.33, 47.21], [-8.3, 2.96, 47.12], [-6.17, 5.0, 46.11], [-6.08, 1.52, 45.96], [-3.83, 4.73, 45.95], [-8.31, 4.74, 45.95], [-1.59, 1.63, 45.93], [-1.49, 4.46, 45.77], [-8.34, 0.18, 44.77], [-4.05, 2.8, 44.68], [-8.06, 3.53, 44.22], [-3.78, 6.15, 44.13], [-1.66, 1.85, 43.12], [-1.57, 4.71, 42.97], [-8.28, 1.59, 42.95], [-3.8, 1.59, 42.95], [-6.04, 4.82, 42.94], [-5.94, 1.32, 42.78], [-3.82, 3.37, 41.78], [-8.5, 5.99, 41.69], [-3.54, 0.38, 41.23], [-8.23, 3.0, 41.14], [-6.11, 5.04, 40.13], [-6.02, 1.56, 39.98], [-3.77, 4.78, 39.96], [-8.25, 4.78, 39.96], [-1.53, 1.67, 39.95], [-1.43, 4.51, 39.79], [-8.27, 0.23, 38.79], [-3.99, 2.84, 38.7], [-7.99, 3.57, 38.24], [-3.72, 6.19, 38.15], [-1.6, 1.9, 37.14], [-1.5, 4.75, 36.99], [-8.22, 1.63, 36.97], [-3.74, 1.64, 36.97], [-5.98, 4.86, 36.96], [-5.88, 1.36, 36.8], [-3.76, 3.42, 35.8], [-8.44, 6.03, 35.71], [-3.48, 0.42, 35.25], [-8.17, 3.05, 35.16], [-6.1, 5.11, 34.06], [-5.97, 1.67, 33.97], [-3.7, 4.84, 33.97], [-8.22, 4.83, 34.0], [-1.45, 1.72, 34.02], [-1.41, 4.59, 33.94], [-8.47, 0.29, 32.76], [-4.06, 3.04, 32.52], [-7.99, 3.63, 32.29], [-3.55, 6.08, 32.05], [-1.57, 1.99, 31.41], [-1.36, 4.67, 31.15], [-8.14, 1.49, 31.0], [-3.64, 1.59, 31.0], [-5.99, 4.89, 31.13], [-6.06, 1.15, 31.36], [-2.02, 5.97, 28.87], [-8.24, 5.91, 29.83]], "largest_force_eV_per_A": 0.038}, "notes_on_the_results": {"warnings": ["Over the whole zone, and with spin–orbit coupling, HSE06 leaves SnTe next to no gap, so it has no band edges to line up.", "The joined cell has rearranged, moving an atom of O in BaBiO₃ by 3.2 Å, and another search could end elsewhere.", "The crystals have begun to react or mix, and the values include that. These atoms have lost at least half of their shortest bonds to their own crystal, and are bonded to the other: 1 O of BaBiO₃ (from Bi to Sn).", "The comparison with measurements had no search of the whole zone, and took every spin–orbit shift from r²SCAN, so it doesn't test how the edges of BaBiO₃ are found here."], "why_null": "Values of hse06_gap_eV, bare_ionisation_energy_eV, bare_electron_affinity_eV, valence_offset_eV, conduction_offset_eV, alignment and other_endings that aren't known to be sound are left out."}, "run_times": ["structure search with the learned potential PET-MAD and D3 (120 atoms): 635 s on 16 vCPUs (AMD EPYC).", "r²SCAN+rVV10 potentials and edges of a bulk crystal in our DFT code, 2 runs (2 to 10 atoms): 4 to 6 s each on 16 vCPUs (AMD EPYC, Intel Xeon).", "HSE06 band edges of a bulk crystal in our DFT code, 2 runs (2 to 10 atoms): 4 to 16 s each on 16 vCPUs (AMD EPYC).", "r²SCAN+rVV10 relaxation of a slab in our DFT code, 5 runs (40 to 120 atoms): 48 to 480 s each on 16 vCPUs (AMD EPYC, Intel Xeon).", "r²SCAN+rVV10 single point of a slab in our DFT code, 5 runs (40 to 120 atoms): 67 to 483 s each on 16 vCPUs (Intel Xeon).", "HSE06 band edges of SnTe, at listed points and over the zone, in our DFT code (2 atoms): 7 s on 16 vCPUs (AMD EPYC).", "HSE06 band edges of SnTe over the zone, without and with spin–orbit coupling, each started from r²SCAN, in our DFT code (2 atoms): 16 s on 16 vCPUs (Intel Xeon).", "HSE06 band edges of BaBiO₃, at listed points and over the zone, in our DFT code (10 atoms): 35 s on 16 vCPUs (Intel Xeon).", "HSE06 band edges of BaBiO₃ over the zone, without and with spin–orbit coupling, each started from r²SCAN, in our DFT code (10 atoms): 416 s on 16 vCPUs (Intel Xeon)."]}